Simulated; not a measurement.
{"material": "Cmce LaOS(201) on Fm-3m PbSe(100)", "family": "junctions of semiconductors and insulators", "design": {"substrate": "PbSe", "film": "LaOS", "fit": 1}, "method": "One abrupt interface between two stoichiometric slabs in vacuum, at 0 K, with the film strained to the substrate. Indices are on the axes of each space group's standard setting. Each crystal was relaxed beforehand in r²SCAN+rVV10 in VASP. The learned potential PET-MAD ranked its faces and endings, and with D3 chose the arrangement, and but for magnetic metals and some other magnets set the film's thinning and inner displacements and each slab's far face, which DFT holds as they are. r²SCAN+rVV10 in our DFT code (PAW, 480 eV, dipole correction) relaxed up to 6 Å on each side of the interface, and the same atoms of each slab alone, for up to three pairs of endings. The values are those of the pair with the highest work of separation less the cost of its two cuts, which is the potential's less what the bare slabs gain in DFT. Band edges are those of the unstrained bulk crystals in HSE06, plus any spin–orbit shift, lined up by the atoms' potentials in each slab's middle, and followed to the interface along any field there. The spin–orbit shifts of PbSe are HSE06's own, on that build. They're how far the whole zone's edges move, against the mean potential, when the coupling is turned on. The spin–orbit shifts of LaOS are from r²SCAN in VASP.", "check_against_measurements": {"summary": "The valence offsets were compared with published measurements on 103 pairs, whatever face was measured, and the conduction offsets on 40, many of them derived from measured gaps. They were 0.91 and 0.93 eV off (root mean square). Half of the valence offsets were within 0.38 eV, but 19 missed by over 1 eV, and the worst by 3.9 eV. Sorted afterwards, those with a face that is said to be made neutral by a partly filled plane, or with a warning of a field, did no better than predicting no change, and those with a gap of over 6 eV were about 1.2 eV off. The work and the dipole are unchecked. About a fifth of the library was added after this comparison: most of its magnets, ordered alloys and semimetals, every crystal of over 24 atoms, and those with Pr, Nd or a noble gas.", "properties": {"valence offset": {"bar": "missed, with a mean error in a change of 0.92 eV, against a bar of 0.35 and 1.76 for predicting no change", "least_change_taken_as_resolved": "0.95 eV"}, "conduction offset": {"bar": "missed, with a mean error in a change of 0.70 eV, against a bar of 0.35 and 1.42 for predicting no change", "least_change_taken_as_resolved": "0.95 eV"}}}, "known_limit": "Our DFT code often warns that a k-mesh, which is shifted off Γ, lacks the crystal's symmetry. For 107 bulk crystals with that warning, the HSE06 gaps were within 0.1 eV of VASP's. Its effect on the slabs is untested.", "warnings": ["Nothing tests how far the two crystals would react in time, or whether this interface could be grown. Other faces, endings or oxygen contents can give very different values."], "caution": "Some of these results are doubtful; see the notes after them.", "substrate": {"formula": "PbSe", "space_group": "Fm-3m", "lattice_lengths_A": [6.145, 6.145, 6.145], "face": "(100)", "cells_in_the_ending": 1, "outer_planes_before_relaxing": "PbSe, PbSe at 3.1 Å", "on_the_relaxed_bare_face": "each element's outermost atom lies at a depth of 0.0 Å for Se and 0.1 Å for Pb", "hse06_gap_eV": 0.15, "r2scan_rvv10_gap_without_spin_orbit_coupling_eV": 0.57, "spin_orbit_coupling_included": true, "bare_ionisation_energy_eV": 4.52, "bare_electron_affinity_eV": 4.37}, "film": {"formula": "LaOS", "space_group": "Cmce", "lattice_lengths_A": [13.189, 5.927, 5.923], "face": "(201)", "cells_in_the_ending": 1, "outer_planes_before_relaxing": "O, LaS at 0.4 Å, LaS at 1.8 Å, O₂ at 2.2 Å (the cut goes through a plane of O₂, and leaves it partly filled, with O)", "on_the_relaxed_bare_face": "each element's outermost atom lies at a depth of 0.0 Å for S, 0.2 Å for O and 0.4 Å for La", "note": "The lattice lengths are the unstrained crystal's, and the bare levels the strained film's.", "hse06_gap_eV": 2.51, "r2scan_rvv10_gap_without_spin_orbit_coupling_eV": 1.82, "spin_orbit_coupling_included": true, "bare_ionisation_energy_eV": 4.67, "bare_electron_affinity_eV": 2.16}, "fit": "1 cell of LaOS(201) on 3 of PbSe(100), with [010] along [001], in 56.6 Å² and 102 atoms; the film is strained by +4.0% and +3.7% in the plane and −4.0% along its normal", "values": {"valence_offset_eV": -0.54, "conduction_offset_eV": 1.82, "work_of_separation_J_per_m2": 0.66, "shortest_distance_across_A": 2.28, "interface_dipole_eV": -0.4, "alignment": "straddling (type I), with the lower conduction edge in PbSe and the higher valence edge in PbSe"}, "standard_errors": {}, "definitions": {"valence_offset_eV": "The film's valence edge less the substrate's.", "conduction_offset_eV": "The film's conduction edge less the substrate's.", "work_of_separation_J_per_m2": "The energy to part the interface into two relaxed slabs, with the film still strained.", "shortest_distance_across_A": "The shortest distance between an atom of the substrate and one of the film.", "interface_dipole_eV": "How far joining raises the film's levels against the substrate's, from where a common vacuum level puts them."}, "search": ["the learned potential PET-MAD, with D3's dispersion, relaxed 32 placings, and has a work of separation of 0.66 J/m² for this one", "PbSe ends, before relaxing and in one cell of its face, in PbSe, PbSe at 3.1 Å", "LaOS ends, before relaxing and in one cell of its face, in O, LaS at 0.4 Å, LaS at 1.8 Å, O₂ at 2.2 Å (the cut goes through a plane of O₂, and leaves it partly filled, with O)"], "other_endings": [], "bonding": "shortest distance across 2.28 Å (O–Pb, the film's atom first); contacts within 1.17 times their covalent radii and 0.7 Å of both atoms' shortest: O–Pb 1.8 per nm² at 2.28 Å, S–Pb 1.8 per nm² at 2.90 Å, La–Se 3.5 per nm² at 3.16–3.25 Å, La–Pb 1.8 per nm² at 3.54 Å", "structure": {"cell_A": [[4.345, 4.345, 0.0], [-8.69, 4.345, 0.0], [0.0, 0.0, 56.0]], "symbols": "Pb Se Pb Se Pb Se Pb Se Pb Se Pb Se Pb Se Pb Se Pb Se Pb Se Pb Se Pb Se Pb Se Pb Se Pb Se Pb Se Pb Se Pb Se Pb Se Pb Se Pb Se Pb Se Pb Se Pb Se O La S S La O O La S S La O O La S S La O O La S S La O O La S S La O O La S S La O O La S S La O O La S S La O O La S S La O", "substrate_atoms": 48, "positions_from_the_learned_potential_A": [[-2.18, 6.52, 6.72], [-4.35, 4.34, 6.7], [-4.35, 4.34, 9.6], [-2.18, 6.51, 9.61], [-2.17, 6.52, 12.81], [-4.35, 4.35, 12.81], [-4.35, 4.35, 15.88], [-2.17, 6.52, 15.88], [-2.17, 6.52, 18.95], [-4.35, 4.35, 18.95], [-4.35, 4.35, 22.02], [-2.17, 6.52, 22.02], [-2.18, 6.5, 25.11], [-4.35, 4.34, 25.18], [-4.33, 4.16, 27.98], [-2.08, 6.58, 28.11], [2.17, 2.17, 6.72], [-4.35, 8.68, 6.7], [4.34, 4.34, 9.6], [2.17, 2.17, 9.61], [2.17, 2.17, 12.81], [0.0, 0.0, 12.81], [0.0, 0.0, 15.88], [2.17, 2.17, 15.88], [2.17, 2.17, 18.95], [0.0, 0.0, 18.95], [0.0, 0.0, 22.02], [2.17, 2.17, 22.02], [2.18, 2.28, 25.2], [-4.33, 8.66, 25.0], [0.05, 0.27, 28.23], [-6.36, 6.56, 28.55], [-2.18, 2.17, 6.72], [-0.0, 4.34, 6.7], [-0.0, 4.34, 9.6], [-2.18, 2.17, 9.61], [-2.17, 2.17, 12.81], [0.0, 4.35, 12.81], [0.0, 4.35, 15.88], [-2.17, 2.17, 15.88], [-2.17, 2.17, 18.95], [0.0, 4.35, 18.95], [0.0, 4.35, 22.02], [-2.17, 2.17, 22.02], [-2.11, 2.13, 25.16], [0.02, 4.34, 25.16], [-0.08, 4.3, 28.4], [-2.18, 2.2, 28.08], [1.98, 2.54, 49.3], [-0.13, 2.48, 48.96], [-2.62, 4.02, 48.73], [-2.54, 5.93, 47.83], [-5.57, 7.45, 47.53], [0.68, 3.59, 47.16], [-1.3, 1.19, 47.43], [0.5, 6.06, 46.95], [-5.48, 4.46, 46.64], [-7.35, 4.14, 45.7], [-0.42, 2.58, 45.34], [-0.62, 5.05, 45.11], [-2.77, 2.82, 45.19], [-3.06, 5.28, 44.88], [-5.89, 6.98, 44.57], [3.07, 4.51, 43.6], [0.32, 6.2, 43.29], [-2.11, 6.43, 43.01], [-4.3, 4.24, 43.02], [-6.68, 4.54, 42.74], [0.27, 2.97, 42.45], [-1.57, 2.71, 41.47], [-3.31, 5.48, 41.18], [-3.53, 7.93, 40.91], [-5.69, 5.77, 40.91], [2.72, 3.82, 40.63], [-0.03, 5.52, 40.31], [-4.18, 3.07, 39.38], [-6.93, 4.76, 39.06], [-0.67, 0.64, 38.79], [1.48, 2.81, 38.79], [-0.9, 3.1, 38.51], [-2.64, 5.88, 38.22], [-4.48, 5.62, 37.24], [2.47, 4.05, 36.95], [-2.1, 2.15, 36.68], [0.09, 4.34, 36.68], [-4.53, 2.38, 36.4], [-7.29, 4.09, 36.09], [-7.03, 5.94, 35.1], [-1.13, 3.34, 34.82], [-3.62, 3.59, 34.55], [-1.41, 5.72, 34.54], [-3.82, 6.01, 34.32], [3.14, 4.45, 33.97], [1.32, 4.11, 32.95], [-4.73, 2.58, 32.75], [-5.04, 5.12, 32.32], [-2.76, 7.29, 32.55], [-7.51, 5.34, 32.18], [-1.65, 2.76, 31.88], [-1.41, 4.62, 30.93], [-3.88, 6.37, 30.71], [-8.39, 4.25, 30.45]], "relaxed_positions_A": [[-2.18, 6.52, 6.72], [-4.35, 4.34, 6.7], [-4.35, 4.34, 9.6], [-2.18, 6.51, 9.61], [-2.17, 6.52, 12.81], [-4.35, 4.35, 12.81], [-4.35, 4.35, 15.88], [-2.17, 6.52, 15.88], [-2.17, 6.52, 18.95], [-4.35, 4.35, 18.95], [-4.35, 4.35, 22.02], [-2.17, 6.52, 22.02], [-2.18, 6.49, 25.08], [-4.35, 4.35, 25.14], [-4.35, 4.18, 27.94], [-2.08, 6.58, 28.1], [2.17, 2.17, 6.72], [-4.35, 8.68, 6.7], [4.34, 4.34, 9.6], [2.17, 2.17, 9.61], [2.17, 2.17, 12.81], [0.0, 0.0, 12.81], [0.0, 0.0, 15.88], [2.17, 2.17, 15.88], [2.17, 2.17, 18.95], [0.0, 0.0, 18.95], [0.0, 0.0, 22.02], [2.17, 2.17, 22.02], [2.16, 2.25, 25.14], [-4.33, 8.66, 25.01], [0.02, 0.25, 28.22], [-6.37, 6.56, 28.6], [-2.18, 2.17, 6.72], [-0.0, 4.34, 6.7], [-0.0, 4.34, 9.6], [-2.18, 2.17, 9.61], [-2.17, 2.17, 12.81], [0.0, 4.35, 12.81], [0.0, 4.35, 15.88], [-2.17, 2.17, 15.88], [-2.17, 2.17, 18.95], [0.0, 4.35, 18.95], [0.0, 4.35, 22.02], [-2.17, 2.17, 22.02], [-2.13, 2.1, 25.16], [-0.0, 4.32, 25.15], [-0.1, 4.28, 28.37], [-2.21, 2.19, 28.12], [1.99, 2.55, 49.32], [-0.12, 2.49, 48.98], [-2.61, 4.03, 48.75], [-2.53, 5.94, 47.85], [-5.56, 7.46, 47.55], [0.7, 3.6, 47.18], [-1.28, 1.2, 47.45], [0.52, 6.07, 46.98], [-5.46, 4.47, 46.67], [-7.34, 4.15, 45.72], [-0.4, 2.59, 45.37], [-0.6, 5.06, 45.14], [-2.76, 2.84, 45.21], [-3.05, 5.3, 44.91], [-5.88, 7.0, 44.6], [3.09, 4.52, 43.63], [0.33, 6.21, 43.31], [-2.1, 6.44, 43.04], [-4.29, 4.25, 43.04], [-6.67, 4.55, 42.76], [0.28, 2.98, 42.47], [-1.56, 2.72, 41.5], [-3.29, 5.49, 41.21], [-3.52, 7.95, 40.94], [-5.67, 5.78, 40.93], [2.73, 3.83, 40.65], [-0.02, 5.53, 40.34], [-4.17, 3.08, 39.4], [-6.92, 4.78, 39.09], [-0.66, 0.66, 38.81], [1.49, 2.82, 38.81], [-0.89, 3.11, 38.53], [-2.63, 5.89, 38.24], [-4.47, 5.63, 37.27], [2.49, 4.06, 36.98], [-2.09, 2.17, 36.71], [0.11, 4.35, 36.7], [-4.52, 2.39, 36.42], [-7.27, 4.1, 36.11], [-7.03, 5.94, 35.12], [-1.12, 3.35, 34.83], [-3.61, 3.6, 34.56], [-1.4, 5.74, 34.56], [-3.81, 6.02, 34.3], [3.14, 4.47, 33.98], [1.32, 4.09, 32.97], [-4.73, 2.59, 32.76], [-5.02, 5.12, 32.31], [-2.76, 7.29, 32.54], [-7.51, 5.33, 32.16], [-1.62, 2.77, 31.89], [-1.44, 4.63, 30.92], [-3.89, 6.37, 30.69], [-8.4, 4.24, 30.46]], "largest_force_eV_per_A": 0.01}, "notes_on_the_results": {"warnings": ["Spin–orbit coupling may close or invert PbSe's gap, so its edges may be out by a few tenths of an eV.", "LaOS's bare levels, and so the dipole, are those of its partly filled plane, and may be far from a real surface's. So may the line-up, where the crystals hardly bond.", "Alone, the slab of LaOS has rearranged, moving an atom of S by 1.5 Å. Its bare levels are that slab's, and the work is measured against it.", "The comparison with measurements had no search of the whole zone, and took every spin–orbit shift from r²SCAN, so it doesn't test how the edges of PbSe are found here."]}, "run_times": ["structure search with the learned potential PET-MAD and D3 (102 atoms): 134 s on 16 vCPUs (AMD EPYC).", "r²SCAN+rVV10 potentials and edges of a bulk crystal in our DFT code, 2 runs (2 to 12 atoms): 4 to 8 s each on 16 vCPUs (AMD EPYC).", "HSE06 band edges of a bulk crystal in our DFT code, 2 runs (2 to 12 atoms): 6 to 12 s each on 16 vCPUs (AMD EPYC).", "r²SCAN+rVV10 relaxation of a slab in our DFT code, 3 runs (48 to 102 atoms): 38 to 733 s each on 16 vCPUs (AMD EPYC, Intel Xeon).", "r²SCAN+rVV10 single point of a slab in our DFT code, 3 runs (48 to 102 atoms): 16 to 101 s each on 16 vCPUs (AMD EPYC, Intel Xeon).", "HSE06 band edges of PbSe, at listed points and over the zone, in our DFT code (2 atoms): 9 s on 16 vCPUs (Intel Xeon).", "HSE06 band edges of PbSe over the zone, without and with spin–orbit coupling, each started from r²SCAN, in our DFT code (2 atoms): 41 s on 16 vCPUs (Intel Xeon).", "HSE06 band edges of LaOS, at listed points and over the zone, in our DFT code (12 atoms): 28 s on 16 vCPUs (Intel Xeon)."]}